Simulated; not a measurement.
{"formula": "ZnAl2(SeO3)4", "space_group": "Pc", "property": "band gap", "method": {"name": "HSE06, without phonons or spin–orbit coupling, but for the values that name the coupling", "program": "dft", "known_error": "In our tests on crystals other than halides to which it gave 4 to 6 eV, HSE06 missed 14 measured band gaps by 0.4 eV on average, nearly always too narrow, and 28 edges of absorption by as much, either way."}, "notes": ["HSE06's band edges were sought on its k-mesh, at points where the ground state's bands lie at or near their edges, and where its own levels pointed to a narrower gap. So a place that symmetry doesn't fix is usually taken from those bands, and is only rough.", "Coordinates of k are in the reciprocal axes of the conventional cell."], "structure": {"cell": {"a": 8.008, "b": 7.827, "c": 7.887, "beta": 91.44}, "sites": [["Zn", "2a", -0.0015, 0.1049, 0.0012], ["Al", "2a", 0.1622, 0.2548, 0.408], ["Al", "2a", 0.6544, 0.2438, 0.9009], ["Se", "2a", 0.3464, 0.0698, 0.1099], ["Se", "2a", 0.4785, 0.4388, 0.5766], ["Se", "2a", 0.7424, 0.1787, 0.3272], ["Se", "2a", 0.9748, 0.4143, 0.7072], ["O", "2a", 0.0649, 0.4659, 0.362], ["O", "2a", 0.1388, 0.2977, 0.6415], ["O", "2a", 0.1773, 0.1942, 0.1743], ["O", "2a", 0.2219, 0.0198, 0.4524], ["O", "2a", 0.385, 0.3228, 0.4154], ["O", "2a", 0.4447, 0.2188, -0.001], ["O", "2a", 0.5861, 0.2779, 0.6753], ["O", "2a", 0.64, 0.4718, 0.9674], ["O", "2a", 0.6455, 0.0059, 0.8563], ["O", "2a", 0.7872, 0.1732, 0.1135], ["O", "2a", 0.8857, 0.2595, 0.8345], ["O", "2a", 0.9397, 0.1331, 0.4091]], "relaxed_in": "r²SCAN", "starting_structure": "a guess, made by putting other elements into another crystal's structure, and relaxing or resizing it with learned potentials"}, "values": {"band_gap_eV": 5.44, "gap_type": "indirect", "valence_top_at": "near k = (0.03, 0, −0.35)", "conduction_bottom_at": "zone-boundary point k = (0.5, 0, 0)", "least_direct_gap_eV": 5.52, "least_direct_gap_at": "near k = (0.22, 0, 0.33)", "band_gap_with_spin_orbit_eV": 5.43}, "ground_state": {"method": "r²SCAN", "program": "dft", "energy_above_hull_meV_per_atom": 2, "band_gap_eV": 4.38, "magnetic_order": "none"}, "notes_on_the_results": {"notes": ["The gap with spin–orbit coupling is HSE06's, less the 0.01 eV that the coupling takes from the gap in r²SCAN on this structure."]}, "run_times": {"this_property": ["HSE06 single point with band energies (38 atoms, 12 k-points, bands at 9 k-points): 65 s on 16 vCPUs (AMD EPYC).", "r²SCAN+SOC single point with band energies (38 atoms, 3×3×3 k-mesh, with a search for the band edges over many further k-points): 3.3 min on 16 vCPUs (AMD EPYC).", "Together these used 71 vCPU-minutes.", "Of these, the runs added for a study of the band edges with spin–orbit coupling (methods run: r²SCAN+SOC) used 53 vCPU-minutes.", "A calculation may also rest on runs that weren't added for it."]}}